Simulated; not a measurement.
{"property": "local vibrational modes of a defect", "host": "silicon", "formula": "Si", "defect": "B on a site of Si paired with an interstitial F", "symbol": "B_Si–F_i", "charge": "0", "space_group_of_the_host": "Fd-3m", "series": ["Local modes of B on a site of Si paired with another defect, in silicon", "Local modes of B_Si–F_i in silicon, by charge", "Local modes of B_Si–F_i(0) across hosts"], "method": "Every value is calculated by DFT, and not measured, in the plane-wave PAW program VASP 6.6.1, and is in the meta-GGA r²SCAN unless it's under another method's name. The cell has 216 sites, on the lattice of r²SCAN in our DFT code, with one mean-value k-point, a cutoff of 500 eV and the PAW files B_GW, F_GW_new and Si. Each run began with a rough one in PBEsol. The form and spin that it starts from were the lowest at this charge in HSE06, in a search of many sites, shapes and spins in our DFT code, on an earlier build, in which this charge is stable for some Fermi levels. That leaves out states whose carrier spreads into the host's bands. Such a search misses a lower form in about 4% of cases. r²SCAN relaxed that start, and moved each light atom (F#2 and B#1) by ±0.02 Å along three axes. The other force constants began as the perfect supercell's in r²SCAN, with guessed springs for new bonds. Those that a local mode needs were then calculated, by further moves along it, until at least 95% of it lay along calculated moves. That analysis is by our own code. To compare methods, r²SCAN, the screened hybrid HSE06 and the GGAs PBEsol and RPBE were each set to relax the defect in a cell of 64 sites with one k-point, and to move it there along the highest of those modes, up to three (only the highest of a degenerate set), allowing for a small change in their shape. All keep that one lattice. Each method's own would change its values. There is no dispersion term, spin–orbit coupling, temperature or zero-point expansion of the lattice.", "lab_check": "For modes of heavier atoms, r²SCAN passed a check against 45 measured lines in semiconductors, with none in an oxide. It found no mode for one. Its harmonic values of the rest were 2.0% off on average and 9% at worst, and its changes between defects in one host were 8% off, with the right sign in 269 of the 270 that were over 3%. HSE06 was about 2% off, and PBEsol and RPBE 3 to 4% too low. Over both H and heavier atoms, 45 isotope shifts were 4.6% off. Most of the measured lines were read in abstracts, reviews and tables, and no mode in a gap of the host's bands was among them.", "known_error": "In four defects in silicon, a 2×2×2 k-mesh changed the local modes in this cell by at most 1.3%. But it changed the two of H beside Pt by 6% and 25%, and H beside Ag didn't converge on it, so a defect with a deep level and a soft bond can be much further off. Harder PAW files at 950 eV changed 115 defects' modes by 0.5% on average and 7% at most. Moving every atom changed three defects' by at most 0.2%. A mode near a band's edge can count as local in one cell and not in another, and one can be missed if it's weakly localised, above all in a gap, or if it lies mostly on a displaced neighbour. Under 1,000 cm⁻¹ HSE06's values, which come from its forces, are now and then rough. ", "definitions": "A local mode here lies outside the perfect crystal's phonon bands (over 1% above their top, or in a gap and 2.5% clear of them), and has at least 30% of its kinetic energy on the light atoms and their neighbours. The defect's other atoms may have modes of their own, which are given apart, and only where they were calculated and lie over 2% above the bands. The point group is that of the atoms within about 3 Å of the defect, to 0.05 Å. Modes that it makes degenerate are given as one, at their mean, since the cell's shape and its k-points can split them, and can lower the point group too. Wavenumbers are harmonic unless they're called anharmonic, and are for each element's commonest isotope. Whether a mode shows in infrared absorption or Raman scattering isn't calculated. A light atom's force constants and own wavenumbers are with every other atom held, along its three principal axes, and aren't lines of a spectrum. Its quartiles are those of the wavenumbers among which its kinetic energy along that axis is shared once all atoms move. Inside the host's bands these are rough, since they rest mostly on the perfect crystal's force constants, and are no sharp lines. A small v is a vacancy.", "structure_in_r²SCAN": {"shape": "One B lies on a 4-fold site of Si, with 4 Si at 2.01 to 2.09 Å. One F lies between the sites, with 2 Si at 1.74 to 1.77 Å. Those two atoms are 2.98 Å apart. Of the host's other atoms, these have drawn apart: Si–Si from 2.36 to 3.50 Å.", "point_group": "C1, but within 0.15 Å of Cs", "atoms_Å": {"B#1": "0.000 0.000 0.000", "F#2": "-0.553 -2.108 2.032", "Si#3": "0.361 -3.115 3.111", "Si#4": "-1.441 -0.990 0.985", "Si#5": "-1.201 1.196 -1.198", "Si#6": "1.209 1.134 1.279", "Si#7": "1.209 -1.280 -1.133"}, "largest_force_left_eV/Å": 0.003}, "electrons_in_r²SCAN": {"net_spin_μB": 0, "least_gap_within_one_spin_at_the_k_point_eV": 1.06, "energies_of_other_net_spins_above_it_unrelaxed_with_64_sites_and_one_k_point_eV": {"2 μB": 1.21}}, "top_of_the_host's_phonon_bands_in_r²SCAN": "519 cm⁻¹, from the force constants of a perfect cell of 216 sites.", "local_modes": [{"r²SCAN_wavenumber_cm⁻¹": 682, "degeneracy": 1, "lies": "31% above the host's phonon bands", "motion": "It mainly stretches Si#4–B#1.", "shares_of_its_kinetic_energy": {"B#1": 0.79, "Si#4": 0.16}, "moves_for_a_longest_of_1": {"B#1": "0.87 0.35 -0.34", "Si#4": "-0.21 -0.14 0.14", "Si#5": "-0.05 -0.01 0.01", "Si#6": "-0.07 -0.05 -0.02", "Si#7": "-0.07 0.02 0.05"}, "changes_of_bonds_with_those_moves": {"B#1–Si#4": 1.25, "B#1–Si#5": 0.13, "B#1–Si#6": -0.57, "B#1–Si#7": -0.56}, "direction_of_B#1's_move": "25° from a ⟨111⟩ direction", "isotopes_in_r²SCAN": [{"change": "¹⁰B in place of ¹¹B at B#1", "wavenumber_cm⁻¹": 709, "shift_cm⁻¹": 26.5}, {"change": "³⁰Si in place of ²⁸Si at Si#4", "wavenumber_cm⁻¹": 679, "shift_cm⁻¹": -3.6}], "by_method_with_64_sites_and_one_k_point_cm⁻¹": {"r²SCAN": 664, "HSE06": 676, "PBEsol": 669, "RPBE": 675}, "methods'_range_as_%_of_their_mean": 1.7}, {"r²SCAN_wavenumber_cm⁻¹": 627, "degeneracy": 1, "lies": "21% above the host's phonon bands", "motion": "It's shared by B#1 and F#2.", "shares_of_its_kinetic_energy": {"B#1": 0.63, "F#2": 0.2, "Si#5": 0.1, "Si#3": 0.04}, "moves_for_a_longest_of_1": {"B#1": "0.49 -0.64 0.60", "F#2": "-0.20 0.27 -0.27", "Si#3": "0.08 -0.09 0.10", "Si#5": "-0.13 0.16 -0.16", "Si#6": "-0.05 0.01 -0.05", "Si#7": "-0.05 0.06 -0.01"}, "changes_of_bonds_with_those_moves": {"F#2–Si#3": 0.58, "F#2–Si#4": -0.43, "B#1–Si#4": -0.29, "B#1–Si#5": 1.25, "B#1–Si#6": -0.36, "B#1–Si#7": -0.41}, "direction_of_B#1's_move": "6° from a ⟨111⟩ direction", "isotopes_in_r²SCAN": [{"change": "¹⁰B in place of ¹¹B at B#1", "wavenumber_cm⁻¹": 648, "shift_cm⁻¹": 21.0}, {"change": "³⁰Si in place of ²⁸Si at Si#5", "wavenumber_cm⁻¹": 625, "shift_cm⁻¹": -2.1}], "by_method_with_64_sites_and_one_k_point_cm⁻¹": {"r²SCAN": 638, "HSE06": 646, "PBEsol": 628, "RPBE": 625}, "methods'_range_as_%_of_their_mean": 3.4}, {"r²SCAN_wavenumber_cm⁻¹": 606, "degeneracy": 1, "lies": "17% above the host's phonon bands", "shares_of_its_kinetic_energy": {"B#1": 0.78, "Si#6": 0.09, "Si#7": 0.09}, "moves_for_a_longest_of_1": {"B#1": "-0.01 -0.69 -0.72", "Si#4": "0.00 0.05 0.06", "Si#5": "0.00 0.04 0.05", "Si#6": "0.08 0.14 0.14", "Si#7": "-0.08 0.14 0.14"}, "changes_of_bonds_with_those_moves": {"B#1–Si#6": 1.03, "B#1–Si#7": -1.01}, "direction_of_B#1's_move": "1° from a ⟨110⟩ direction", "isotopes_in_r²SCAN": [{"change": "¹⁰B in place of ¹¹B at B#1", "wavenumber_cm⁻¹": 630, "shift_cm⁻¹": 23.4}], "by_method_with_64_sites_and_one_k_point_cm⁻¹": {"r²SCAN": 605, "HSE06": 619, "PBEsol": 617, "RPBE": 614}, "methods'_range_as_%_of_their_mean": 2.2}, {"r²SCAN_wavenumber_cm⁻¹": 588, "degeneracy": 1, "lies": "13% above the host's phonon bands", "motion": "It's shared by B#1 and F#2.", "shares_of_its_kinetic_energy": {"F#2": 0.6, "B#1": 0.17, "Si#3": 0.1, "Si#5": 0.04, "Si#4": 0.03}, "moves_for_a_longest_of_1": {"B#1": "-0.36 0.43 -0.42", "F#2": "-0.58 0.57 -0.58", "Si#3": "0.16 -0.20 0.22", "Si#4": "0.07 -0.14 0.12", "Si#5": "0.07 -0.15 0.15", "Si#6": "0.06 0.01 0.06", "Si#7": "0.06 -0.06 -0.01"}, "changes_of_bonds_with_those_moves": {"F#2–Si#3": 1.34, "F#2–Si#4": -1.19, "B#1–Si#4": 0.24, "B#1–Si#5": -0.91, "B#1–Si#6": 0.31, "B#1–Si#7": 0.32}, "direction_of_F#2's_move": "0° from a ⟨111⟩ direction", "isotopes_in_r²SCAN": [{"change": "¹⁰B in place of ¹¹B at B#1", "wavenumber_cm⁻¹": 591, "shift_cm⁻¹": 3.2}, {"change": "³⁰Si in place of ²⁸Si at Si#3", "wavenumber_cm⁻¹": 586, "shift_cm⁻¹": -2.0}]}], "light_atoms_in_r²SCAN": [{"atom": "F#2", "neighbours_Å": {"Si#3": 1.736, "Si#4": 1.77}, "angle_between_them_°": 176, "principal_axes": [{"axis": "-0.54 0.59 -0.59", "force_constant_eV/Å²": 20.8, "own_wavenumber_cm⁻¹": 546, "quartiles_cm⁻¹": [590, 590, 590]}, {"axis": "0.01 0.72 0.70", "force_constant_eV/Å²": 0.95, "own_wavenumber_cm⁻¹": 117, "quartiles_cm⁻¹": [50, 50, 150]}, {"axis": "0.84 0.37 -0.40", "force_constant_eV/Å²": 0.91, "own_wavenumber_cm⁻¹": 114, "quartiles_cm⁻¹": [50, 50, 120]}]}, {"atom": "B#1", "neighbours_Å": {"Si#4": 2.007, "Si#5": 2.076, "Si#6": 2.094, "Si#7": 2.094}, "principal_axes": [{"axis": "-0.86 -0.36 0.36", "force_constant_eV/Å²": 15.7, "own_wavenumber_cm⁻¹": 622, "quartiles_cm⁻¹": [680, 680, 680]}, {"axis": "-0.51 0.63 -0.58", "force_constant_eV/Å²": 13.1, "own_wavenumber_cm⁻¹": 569, "quartiles_cm⁻¹": [590, 630, 630]}, {"axis": "0.01 0.68 0.73", "force_constant_eV/Å²": 12.5, "own_wavenumber_cm⁻¹": 555, "quartiles_cm⁻¹": [610, 610, 610]}]}], "bonds_by_method_with_64_sites_and_one_k_point_Å": {"mean from F#2 to Si#3 and Si#4": {"r²SCAN": 1.75, "HSE06": 1.751, "PBEsol": 1.776, "RPBE": 1.783}, "mean from B#1 to Si#4 and Si#5": {"r²SCAN": 2.043, "HSE06": 2.043, "PBEsol": 2.039, "RPBE": 2.043}}, "host_crystal": {"primitive_cell_Å": ["0.0000 2.7221 -2.7221", "-2.7221 -2.7221 0.0000", "0.0000 2.7221 2.7221"], "supercell_matrices": {"216 sites": [[-3, -6, -3], [-3, 0, 3], [-3, 0, -3]], "64 sites": [[-2, -4, -2], [-2, 0, 2], [-2, 0, -2]]}}, "run_times": ["r²SCAN relaxation, force constants and local modes, in VASP, in the main cell (217 atoms): 5,487 s on 32 vCPUs (AMD EPYC).", "r²SCAN relaxation and displacements, in VASP, in the small cell (65 atoms): 358 s on 16 vCPUs (AMD EPYC).", "HSE06 relaxation and displacements, in VASP, in the small cell (65 atoms): 698 s on 16 vCPUs (AMD EPYC).", "PBEsol relaxation and displacements, in VASP, in the small cell (65 atoms): 324 s on 16 vCPUs (AMD EPYC).", "RPBE relaxation and displacements, in VASP, in the small cell (65 atoms): 185 s on 16 vCPUs (AMD EPYC).", "r²SCAN single point at another spin, in VASP, in the small cell (65 atoms): 79 s on 16 vCPUs (AMD EPYC)."]}